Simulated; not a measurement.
{"material": "Fm-3m SrCl₂(111) on Fm-3m PbS(111)", "family": "junctions of semiconductors and insulators", "design": {"substrate": "PbS", "film": "SrCl2", "fit": 1}, "method": "One abrupt interface between two stoichiometric slabs in vacuum, at 0 K, with the film strained to the substrate. Indices are on the axes of each space group's standard setting. Each crystal was relaxed beforehand in r²SCAN+rVV10 in VASP. The learned potential PET-MAD ranked its faces and endings, and with D3 chose the arrangement, and but for magnetic metals and some other magnets set the film's thinning and inner displacements and each slab's far face, which DFT holds as they are. r²SCAN+rVV10 in our DFT code (PAW, 480 eV, dipole correction) relaxed up to 6 Å on each side of the interface, and the same atoms of each slab alone, for up to three pairs of endings. The values are those of the pair with the highest work of separation less the cost of its two cuts, which is the potential's less what the bare slabs gain in DFT. Band edges are those of the unstrained bulk crystals in HSE06, plus any spin–orbit shift, lined up by the atoms' potentials in each slab's middle, and followed to the interface along any field there. The spin–orbit shifts of PbS are HSE06's own, on that build. They're how far the whole zone's edges move, against the mean potential, when the coupling is turned on. The spin–orbit shifts of SrCl₂ are from r²SCAN in VASP.", "check_against_measurements": {"summary": "The valence offsets were compared with published measurements on 103 pairs, whatever face was measured, and the conduction offsets on 40, many of them derived from measured gaps. They were 0.91 and 0.93 eV off (root mean square). Half of the valence offsets were within 0.38 eV, but 19 missed by over 1 eV, and the worst by 3.9 eV. Sorted afterwards, those with a face that is said to be made neutral by a partly filled plane, or with a warning of a field, did no better than predicting no change, and those with a gap of over 6 eV were about 1.2 eV off. The work and the dipole are unchecked. About a fifth of the library was added after this comparison: most of its magnets, ordered alloys and semimetals, every crystal of over 24 atoms, and those with Pr, Nd or a noble gas.", "properties": {"valence offset": {"bar": "missed, with a mean error in a change of 0.92 eV, against a bar of 0.35 and 1.76 for predicting no change", "least_change_taken_as_resolved": "0.95 eV"}, "conduction offset": {"bar": "missed, with a mean error in a change of 0.70 eV, against a bar of 0.35 and 1.42 for predicting no change", "least_change_taken_as_resolved": "0.95 eV"}}}, "known_limit": "Our DFT code often warns that a k-mesh, which is shifted off Γ, lacks the crystal's symmetry. For 107 bulk crystals with that warning, the HSE06 gaps were within 0.1 eV of VASP's. Its effect on the slabs is untested.", "warnings": ["Nothing tests how far the two crystals would react in time, or whether this interface could be grown. Other faces, endings or oxygen contents can give very different values."], "caution": "Some of these results are doubtful; see the notes after them.", "substrate": {"formula": "PbS", "space_group": "Fm-3m", "lattice_lengths_A": [5.944, 5.944, 5.944], "face": "(111)", "cells_in_the_ending": 2, "outer_planes_before_relaxing": "Pb, S₂ at 1.7 Å", "on_the_relaxed_bare_face": "each element's outermost atom lies at a depth of 0.0 Å for Pb and 1.3 Å for S", "hse06_gap_eV": 0.3, "r2scan_rvv10_gap_without_spin_orbit_coupling_eV": 0.59, "spin_orbit_coupling_included": true, "bare_ionisation_energy_eV": 4.01, "bare_electron_affinity_eV": 3.71}, "film": {"formula": "SrCl2", "space_group": "Fm-3m", "lattice_lengths_A": [6.962, 6.962, 6.962], "face": "(111)", "cells_in_the_ending": 1, "outer_planes_before_relaxing": "Cl, Sr at 1.0 Å, Cl at 2.0 Å", "on_the_relaxed_bare_face": "each element's outermost atom lies at a depth of 0.0 Å for Cl and 1.1 Å for Sr", "note": "The lattice lengths are the unstrained crystal's, and the bare levels the strained film's.", "hse06_gap_eV": 6.65, "r2scan_rvv10_gap_without_spin_orbit_coupling_eV": 5.85, "spin_orbit_coupling_included": true, "bare_ionisation_energy_eV": 8.14, "bare_electron_affinity_eV": 1.5}, "fit": "3 cells of SrCl₂(111) on 4 of PbS(111), with [11-2] along [01-1], in 61.2 Å² and 101 atoms; the film is strained by −1.4% and −1.4% in the plane and +2.0% along its normal", "values": {"valence_offset_eV": -3.92, "conduction_offset_eV": 2.42, "work_of_separation_J_per_m2": 0.18, "shortest_distance_across_A": 3.44, "interface_dipole_eV": 0.21, "alignment": "straddling (type I), with the lower conduction edge in PbS and the higher valence edge in PbS"}, "standard_errors": {}, "definitions": {"valence_offset_eV": "The film's valence edge less the substrate's.", "conduction_offset_eV": "The film's conduction edge less the substrate's.", "work_of_separation_J_per_m2": "The energy to part the interface into two relaxed slabs, with the film still strained.", "shortest_distance_across_A": "The shortest distance between an atom of the substrate and one of the film.", "interface_dipole_eV": "How far joining raises the film's levels against the substrate's, from where a common vacuum level puts them."}, "search": ["the learned potential PET-MAD, with D3's dispersion, relaxed 32 placings, and has a work of separation of 0.20 J/m² for this one", "PbS(111) is made neutral by a partly filled outer plane, and ends, before relaxing and in 2 cells of its face, in Pb, S₂ at 1.7 Å", "SrCl₂ ends, before relaxing and in one cell of its face, in Cl, Sr at 1.0 Å, Cl at 2.0 Å"], "other_endings": [], "bonding": "shortest distance across 3.44 Å (Cl–Pb, the film's atom first); contacts within 1.17 times their covalent radii and 0.7 Å of both atoms' shortest: Sr–Pb 1.6 per nm² at 3.81 Å", "structure": {"cell_A": [[4.203, 7.28, 0.0], [-8.407, 0.0, 0.0], [0.0, 0.0, 60.48]], "symbols": "Pb S S Pb Pb S S Pb Pb S S Pb Pb S S Pb Pb S S Pb Pb S S Pb Pb S S Pb Pb S S Pb Pb S S Pb Pb S S Pb Pb S S Pb Pb S S Pb Pb S S Pb Pb S S Pb Cl Sr Cl Cl Sr Cl Cl Sr Cl Cl Sr Cl Cl Sr Cl Cl Sr Cl Cl Sr Cl Cl Sr Cl Cl Sr Cl Cl Sr Cl Cl Sr Cl Cl Sr Cl Cl Sr Cl Cl Sr Cl Cl Sr Cl", "substrate_atoms": 56, "positions_from_the_learned_potential_A": [[-2.1, 6.24, 7.89], [-4.2, 5.03, 9.21], [-2.11, 1.09, 9.41], [-4.21, 0.05, 11.05], [-2.1, 3.64, 11.05], [-2.1, 5.99, 12.82], [-4.2, 2.51, 12.72], [-2.1, 1.21, 14.5], [-4.2, 4.85, 14.5], [-4.2, 0.0, 16.21], [-2.1, 3.64, 16.21], [-4.2, 2.43, 17.93], [-2.1, 6.07, 17.93], [-2.1, 1.21, 19.65], [-4.2, 4.85, 19.65], [-2.1, 3.64, 21.36], [0.0, 0.0, 21.36], [-4.2, 2.43, 23.08], [-2.1, 6.07, 23.08], [-4.2, 4.85, 24.79], [-2.1, 1.21, 24.79], [-2.1, 3.72, 26.46], [-4.19, 7.21, 26.49], [-2.09, 6.07, 28.21], [-4.2, 2.38, 28.3], [-4.23, 4.7, 30.13], [-2.12, 1.34, 29.94], [-2.05, 3.54, 31.36], [2.11, 6.24, 7.89], [0.0, 5.03, 9.21], [-6.31, 1.09, 9.41], [-0.0, 0.05, 11.05], [-6.3, 3.64, 11.05], [2.1, 5.99, 12.82], [0.0, 2.51, 12.72], [-6.3, 1.21, 14.5], [0.0, 4.85, 14.5], [0.0, 0.0, 16.21], [2.1, 3.64, 16.21], [-0.0, 2.43, 17.93], [2.1, 6.07, 17.93], [-6.3, 1.21, 19.65], [0.0, 4.85, 19.65], [2.1, 3.64, 21.36], [-4.2, 0.0, 21.36], [-0.0, 2.43, 23.08], [2.1, 6.07, 23.08], [-0.0, 4.85, 24.79], [-6.3, 1.21, 24.79], [2.09, 3.73, 26.47], [-0.01, 7.21, 26.56], [2.1, 6.06, 28.24], [-0.01, 2.35, 28.24], [0.02, 4.72, 29.9], [-6.3, 1.32, 29.87], [-6.35, 3.49, 31.33], [-4.22, 3.39, 52.59], [-1.42, 3.38, 51.44], [-2.82, 5.81, 50.4], [-1.43, 3.38, 48.41], [-2.83, 5.81, 47.37], [-4.23, 3.38, 46.32], [-2.83, 5.81, 44.31], [-4.23, 3.38, 43.27], [-1.43, 3.38, 42.23], [-4.23, 3.38, 40.21], [-1.43, 3.38, 39.17], [-2.83, 5.82, 38.08], [-1.45, 3.39, 36.1], [-2.82, 5.85, 35.11], [-4.2, 3.34, 33.96], [-0.02, 0.96, 52.59], [-5.63, 0.95, 51.44], [1.38, 3.38, 50.4], [-5.63, 0.95, 48.41], [1.38, 3.38, 47.37], [-0.03, 0.95, 46.32], [1.37, 3.38, 44.31], [-0.03, 0.95, 43.27], [-5.63, 0.95, 42.23], [-0.03, 0.95, 40.21], [-5.63, 0.95, 39.17], [1.37, 3.39, 38.09], [-5.63, 0.96, 36.09], [1.34, 3.38, 35.15], [-0.04, 1.01, 33.89], [-0.02, 5.81, 52.59], [2.78, 5.81, 51.44], [-2.82, 0.96, 50.4], [2.77, 5.81, 48.41], [-2.83, 0.95, 47.37], [-0.03, 5.81, 46.32], [-2.83, 0.95, 44.31], [-0.03, 5.81, 43.27], [2.78, 5.81, 42.23], [-0.03, 5.81, 40.21], [2.78, 5.81, 39.17], [-2.82, 0.94, 38.07], [2.79, 5.79, 36.07], [-2.81, 0.92, 35.1], [-0.05, 5.8, 33.91]], "relaxed_positions_A": [[-2.1, 6.24, 7.89], [-4.2, 5.03, 9.21], [-2.11, 1.09, 9.41], [-4.21, 0.05, 11.05], [-2.1, 3.64, 11.05], [-2.1, 5.99, 12.82], [-4.2, 2.51, 12.72], [-2.1, 1.21, 14.5], [-4.2, 4.85, 14.5], [-4.2, 0.0, 16.21], [-2.1, 3.64, 16.21], [-4.2, 2.43, 17.93], [-2.1, 6.07, 17.93], [-2.1, 1.21, 19.65], [-4.2, 4.85, 19.65], [-2.1, 3.64, 21.36], [0.0, 0.0, 21.36], [-4.2, 2.43, 23.08], [-2.1, 6.07, 23.08], [-4.2, 4.85, 24.79], [-2.1, 1.21, 24.79], [-2.1, 3.72, 26.49], [-4.2, 7.22, 26.51], [-2.09, 6.06, 28.18], [-4.2, 2.36, 28.29], [-4.23, 4.72, 30.13], [-2.12, 1.31, 29.93], [-2.04, 3.53, 31.32], [2.11, 6.24, 7.89], [0.0, 5.03, 9.21], [-6.31, 1.09, 9.41], [-0.0, 0.05, 11.05], [-6.3, 3.64, 11.05], [2.1, 5.99, 12.82], [0.0, 2.51, 12.72], [-6.3, 1.21, 14.5], [0.0, 4.85, 14.5], [0.0, 0.0, 16.21], [2.1, 3.64, 16.21], [0.0, 2.43, 17.93], [2.1, 6.07, 17.93], [-6.3, 1.21, 19.65], [0.0, 4.85, 19.65], [2.1, 3.64, 21.36], [-4.2, 0.0, 21.36], [0.0, 2.43, 23.08], [2.1, 6.07, 23.08], [0.0, 4.85, 24.79], [-6.3, 1.21, 24.79], [2.09, 3.72, 26.5], [-0.01, 7.22, 26.58], [2.11, 6.05, 28.2], [-0.0, 2.34, 28.24], [0.01, 4.75, 29.91], [-6.31, 1.3, 29.89], [-6.37, 3.5, 31.3], [-4.22, 3.38, 52.5], [-1.42, 3.37, 51.35], [-2.82, 5.8, 50.31], [-1.43, 3.37, 48.32], [-2.83, 5.8, 47.28], [-4.23, 3.37, 46.24], [-2.83, 5.8, 44.23], [-4.23, 3.37, 43.18], [-1.42, 3.37, 42.14], [-4.23, 3.37, 40.13], [-1.42, 3.37, 39.08], [-2.83, 5.8, 38.05], [-1.44, 3.38, 36.06], [-2.81, 5.84, 35.0], [-4.21, 3.34, 33.98], [-0.02, 0.95, 52.5], [-5.62, 0.95, 51.35], [1.38, 3.38, 50.31], [-5.63, 0.95, 48.32], [1.38, 3.37, 47.28], [-0.02, 0.95, 46.24], [1.38, 3.37, 44.23], [-0.02, 0.95, 43.18], [-5.63, 0.95, 42.14], [-0.02, 0.95, 40.13], [-5.63, 0.95, 39.08], [1.38, 3.38, 38.06], [-5.63, 0.95, 36.06], [1.35, 3.37, 35.05], [-0.03, 0.99, 33.86], [-0.02, 5.81, 52.5], [2.78, 5.8, 51.35], [-2.82, 0.95, 50.31], [2.78, 5.8, 48.32], [-2.83, 0.95, 47.28], [-0.02, 5.8, 46.24], [-2.83, 0.95, 44.23], [-0.02, 5.8, 43.18], [2.78, 5.8, 42.14], [-0.02, 5.8, 40.13], [2.78, 5.8, 39.08], [-2.82, 0.94, 38.04], [2.79, 5.8, 36.05], [-2.81, 0.91, 35.01], [-0.03, 5.79, 33.89]], "largest_force_eV_per_A": 0.04}, "notes_on_the_results": {"warnings": ["PbS's bare levels, and so the dipole, are those of its partly filled plane, and may be far from a real surface's. So may the line-up, where the crystals hardly bond.", "Spin–orbit coupling may close or invert PbS's gap, so its edges may be out by a few tenths of an eV.", "The comparison with measurements had no search of the whole zone, and took every spin–orbit shift from r²SCAN, so it doesn't test how the edges of PbS are found here."]}, "run_times": ["structure search with the learned potential PET-MAD and D3 (101 atoms): 135 s on 16 vCPUs (Intel Xeon).", "r²SCAN+rVV10 potentials and edges of a bulk crystal in our DFT code, 2 runs (2 to 3 atoms): 4 to 5 s each on 16 vCPUs (AMD EPYC).", "HSE06 band edges of a bulk crystal in our DFT code, 2 runs (2 to 3 atoms): 5 to 8 s each on 16 vCPUs (AMD EPYC).", "r²SCAN+rVV10 relaxation of a slab in our DFT code, 3 runs (45 to 101 atoms): 15 to 276 s each on 16 vCPUs (AMD EPYC, Intel Xeon).", "r²SCAN+rVV10 single point of a slab in our DFT code, 3 runs (45 to 101 atoms): 42 to 263 s each on 16 vCPUs (Intel Xeon).", "HSE06 band edges of PbS, at listed points and over the zone, in our DFT code (2 atoms): 9 s on 16 vCPUs (AMD EPYC).", "HSE06 band edges of PbS over the zone, without and with spin–orbit coupling, each started from r²SCAN, in our DFT code (2 atoms): 54 s on 16 vCPUs (Intel Xeon).", "HSE06 band edges of SrCl₂, at listed points and over the zone, in our DFT code (3 atoms): 10 s on 16 vCPUs (AMD EPYC)."]}